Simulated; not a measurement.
{"title": "F dissolved in VSi₂, between its sites and at its vacancies", "series": ["F in silicides, at vacancies", "F in silicides, between the sites", "Light impurities in VSi₂, at Si vacancies", "Light impurities in VSi₂, at V vacancies", "Light impurities in VSi₂, between the sites"], "method": "Plane-wave PAW DFT in VASP 6.6.1, in a neutral periodic cell of the ideal crystal, of fixed size, with no spin–orbit coupling. The supercells have no spin, though PBEsol tested the guest's main structures for a moment. The learned potentials PET-MAD-S 1.6 and PET-OMAD-S 1.0 proposed structures and shaped the optimiser's steps, and give none of the values. r²SCAN relaxed them with quicker settings: a coarse 2×2×2 k-mesh, a smearing of 0.2 eV, a cutoff of 400 eV, and softer PAW datasets, some with fewer semicore shells. Those also gave the guest's force constants, by central differences with the host held still. Its final energies are single points at 500 eV, with the recommended or harder datasets, on a 5×4×4 mesh in the coarse mesh's density (Harris's energy), extrapolated from a smearing of 0.1 eV to none. For those each structure was given any symmetry that it had within 0.1 Å, and stretched to those datasets' lattice, which was relaxed at 800 eV. r²SCAN+rVV10, PBEsol and RPBE gave single points at those structures on the coarse mesh, stretched to each one's own lattice (for r²SCAN+rVV10 only to first order, by the pressure), and take r²SCAN's correction for the mesh and its force constants. Each relaxed its own gases and elements.", "search": "Each potential relaxed the guest from starts all over the crystal and within 2.8 Å of each vacancy, and shook the lowest forms. Forms with a neighbour of another element in the vacancy, and the guest at that neighbour's site, were also sought. r²SCAN screened the unlike low ones by single points, and relaxed the likeliest. A lower form can be missed, and the guest meets no other defect or guest. Twenty random cases were searched again, harder and from another seed but with the same potentials. They gave no lower interstitial, and one trap that was 0.04 eV lower. ", "definitions": "A solution energy is that of putting one guest atom in the crystal, in the lowest form found, and is positive where that costs energy. It's static unless it has the zero-point energies, of the guest and the gas alone. At a vacancy the guest may take the empty site or lie beside it, and the removed atom joins its own pure element (diamond-cubic Si; body-centred cubic V), so those energies are lower in a crystal that is poor in that element, and the sites are not for one equilibrium. A binding energy is that gained when an interstitial guest meets a vacancy that is already there. A solubility is the guests per host atom in equilibrium with 1 bar of each named gas, for an ideal gas and guests that don't meet. Above about −2 it only says how far the guest's activity must fall for the solution to be dilute, and any compound that the guest forms with the host would cap it. Values at a temperature count the guest's own harmonic vibrations and its equivalent places, but not the host's vibrations, expansion, melting or changes of phase, which can be worth a decade or two. A relaxation volume is the defect's swelling of the crystal at a fixed shape: the rise in the cell's pressure times its volume, over the bulk modulus for an even scaling of the perfect crystal. A free crystal's can differ much where the crystal is anisotropic or its atoms shift under pressure, and a small one even in sign. The strain energy is roughly what the even swelling would release, and hasn't been taken off.", "known_errors": "We found no sound measurement for this sort of guest and host, so these values are unchecked. In tests, a still finer mesh moved solution and binding energies by up to 0.07 eV (6%) in eight cases, harder datasets at 600 eV by up to 0.04 eV (1%) in six, and a self-consistent density moved five solution energies by up to 0.03 eV (1%). Seventeen metals' vacancies were within 3% of a second program's. The fine mesh's own correction can be 0.6 eV (20 to 60%), so the other methods, which borrow it, aren't wholly independent. The cell's size wasn't tested. Relaxation volumes come from the coarse mesh, and were up to 12% off for five interstitials, and probably about 20% for copper's vacancy, though one doubtful test gave 50%.", "host": {"name": "VSi₂", "structure": "CrSi₂ type", "space_group": "P6_222 (180)", "r²SCAN lattice constants, Å": [4.532, 4.532, 6.327], "r²SCAN bulk modulus, under a uniform stretch with no relaxation, GPa": 189, "supercell": "162 sites, about 13 Å or more from their images", "formation energy, eV per atom": {"r²SCAN": -0.46, "r²SCAN+rVV10": -0.49, "PBEsol": -0.59, "RPBE": -0.45}, "r²SCAN mean Bader charges, e": {"V": 0.86, "Si": -0.43}}, "forms": {"as an interstitial": {"solution energy, eV": {"from F₂ gas": {"static": {"r²SCAN": 1.39, "r²SCAN+rVV10": 1.33, "PBEsol": 1.48, "RPBE": 1.75}, "with zero-point energies": {"r²SCAN": 1.44, "r²SCAN+rVV10": 1.38, "PBEsol": 1.53, "RPBE": 1.8}}, "from HF, leaving H₂": {"static": {"r²SCAN": 4.22, "r²SCAN+rVV10": 4.15, "PBEsol": 4.28, "RPBE": 4.44}, "with zero-point energies": {"r²SCAN": 4.18, "r²SCAN+rVV10": 4.12, "PBEsol": 4.25, "RPBE": 4.42}}}, "agreement": "r²SCAN, r²SCAN+rVV10, PBEsol and RPBE put the static solution energy from F₂ gas from 1.33 to 1.75 eV, a spread of 30% of r²SCAN's value.", "log₁₀ of the solubility in this form": {"under F₂": {"100 °C": {"r²SCAN": -23.7, "r²SCAN+rVV10": -22.9, "PBEsol": -24.9, "RPBE": -28.5}, "400 °C": {"r²SCAN": -15.1, "r²SCAN+rVV10": -14.6, "PBEsol": -15.7, "RPBE": -17.8}, "800 °C": {"r²SCAN": -11.1, "r²SCAN+rVV10": -10.8, "PBEsol": -11.5, "RPBE": -12.8}}, "under HF and H₂": {"100 °C": {"r²SCAN": -61.1, "r²SCAN+rVV10": -60.2, "PBEsol": -62.0, "RPBE": -64.3}, "400 °C": {"r²SCAN": -36.0, "r²SCAN+rVV10": -35.5, "PBEsol": -36.5, "RPBE": -37.7}, "800 °C": {"r²SCAN": -24.3, "r²SCAN+rVV10": -24.0, "PBEsol": -24.6, "RPBE": -25.4}}}, "r²SCAN's lowest form": {"form": "The guest lies 1.15 Å from the nearest site, which is one of Si.", "guest's nearest atoms' distances, Å": {"Si": [1.7], "V": [1.99, 1.99]}, "guest's Bader charge, e": -0.97, "guest's Bader volume, Å³": 7.9, "quanta of the guest's vibrations, meV": [32, 62, 67], "relaxation volume, Å³": 14.3, "strain energy of the fixed cell, eV": 0.06, "atoms around the guest (x y z from it, Å)": "Si -0.27 -1.38 -0.96; V 1.10 -0.30 1.62; V -0.21 1.85 -0.70; Si 2.28 0.44 -0.66; Si -1.47 1.19 1.54; Si -2.48 0.47 -0.68; Si -1.33 -1.66 1.52; Si 0.99 2.34 1.48; Si 0.98 1.06 -2.74; V -1.34 -0.25 -2.82; V 2.10 -2.24 -0.65; Si 0.92 -2.85 1.46; V -2.45 -2.23 -0.63; Si 1.05 -1.57 -2.85"}}, "at the Si vacancy": {"lone vacancy's formation energy, eV": {"r²SCAN": 2.22, "r²SCAN+rVV10": 2.34, "PBEsol": 2.53, "RPBE": 2.09}, "solution energy, with the making of the vacancy, eV": {"from F₂ gas": {"static": {"r²SCAN": 0.51, "r²SCAN+rVV10": 0.52, "PBEsol": 0.9, "RPBE": 0.89}, "with zero-point energies": {"r²SCAN": 0.53, "r²SCAN+rVV10": 0.54, "PBEsol": 0.92, "RPBE": 0.91}}, "from HF, leaving H₂": {"static": {"r²SCAN": 3.34, "r²SCAN+rVV10": 3.34, "PBEsol": 3.7, "RPBE": 3.58}, "with zero-point energies": {"r²SCAN": 3.28, "r²SCAN+rVV10": 3.27, "PBEsol": 3.64, "RPBE": 3.53}}}, "binding energy, eV": {"static": {"r²SCAN": 3.1, "r²SCAN+rVV10": 3.16, "PBEsol": 3.11, "RPBE": 2.95}, "with zero-point energies": {"r²SCAN": 3.13, "r²SCAN+rVV10": 3.18, "PBEsol": 3.14, "RPBE": 2.97}}, "agreement": "r²SCAN, r²SCAN+rVV10, PBEsol and RPBE put the static binding energy from 2.95 to 3.16 eV, a spread of 7% of r²SCAN's value.", "log₁₀ of the vacancies per host atom that would trap half of the guests": {"100 °C": {"r²SCAN": -42.6, "r²SCAN+rVV10": -43.4, "PBEsol": -42.8, "RPBE": -40.5}, "400 °C": {"r²SCAN": -23.9, "r²SCAN+rVV10": -24.3, "PBEsol": -24.0, "RPBE": -22.8}, "800 °C": {"r²SCAN": -15.2, "r²SCAN+rVV10": -15.5, "PBEsol": -15.3, "RPBE": -14.5}}, "in r²SCAN": {"form": "The guest is on a site of Si, 0.54 Å from its centre.", "guest's nearest atoms' distances, Å": {"V": [2.08, 2.11], "Si": [2.5, 2.54, 2.55, 2.59]}, "guest's Bader charge, e": -0.79, "guest's Bader volume, Å³": 9.3, "quanta of the guest's vibrations, meV": [30, 36, 39], "relaxation volume, Å³": 1.8, "strain energy of the fixed cell, eV": 0.0, "atoms around the guest (x y z from it, Å)": "V -1.82 0.99 0.19; V 0.37 0.99 -1.82; Si 0.52 2.43 0.23; Si -0.70 0.33 2.41; Si -1.92 -1.67 0.21; Si 0.41 -1.65 -1.96; Si -1.88 -0.33 -1.93; V 2.75 1.06 0.21; V 0.41 -2.97 0.20; V 1.56 -0.97 2.38; Si 2.61 -1.54 0.22; Si 1.53 1.63 2.31; Si -0.69 -2.18 2.27; Si 2.67 -0.31 -1.87"}}, "at the V vacancy": {"lone vacancy's formation energy, eV": {"r²SCAN": 3.3, "r²SCAN+rVV10": 3.36, "PBEsol": 3.22, "RPBE": 3.01}, "solution energy, with the making of the vacancy, eV": {"from F₂ gas": {"static": {"r²SCAN": 2.01, "r²SCAN+rVV10": 1.98, "PBEsol": 1.96, "RPBE": 2.16}, "with zero-point energies": {"r²SCAN": 2.03, "r²SCAN+rVV10": 2.0, "PBEsol": 1.98, "RPBE": 2.18}}, "from HF, leaving H₂": {"static": {"r²SCAN": 4.84, "r²SCAN+rVV10": 4.8, "PBEsol": 4.76, "RPBE": 4.85}, "with zero-point energies": {"r²SCAN": 4.77, "r²SCAN+rVV10": 4.74, "PBEsol": 4.7, "RPBE": 4.8}}}, "binding energy, eV": {"static": {"r²SCAN": 2.68, "r²SCAN+rVV10": 2.71, "PBEsol": 2.74, "RPBE": 2.6}, "with zero-point energies": {"r²SCAN": 2.7, "r²SCAN+rVV10": 2.74, "PBEsol": 2.77, "RPBE": 2.63}}, "agreement": "r²SCAN, r²SCAN+rVV10, PBEsol and RPBE put the static binding energy from 2.60 to 2.74 eV, a spread of 5% of r²SCAN's value.", "log₁₀ of the vacancies per host atom that would trap half of the guests": {"100 °C": {"r²SCAN": -37.2, "r²SCAN+rVV10": -37.8, "PBEsol": -38.2, "RPBE": -36.2}, "400 °C": {"r²SCAN": -21.1, "r²SCAN+rVV10": -21.4, "PBEsol": -21.6, "RPBE": -20.5}, "800 °C": {"r²SCAN": -13.6, "r²SCAN+rVV10": -13.8, "PBEsol": -13.9, "RPBE": -13.2}}, "in r²SCAN": {"form": "The guest lies 1.09 Å from the nearest site, which is one of V. Site with no atom of its own within 0.7 Å: V (1.1 Å from the guest).", "guest's nearest atoms' distances, Å": {"Si": [1.77, 2.19, 2.24]}, "guest's Bader charge, e": -0.96, "guest's Bader volume, Å³": 9.5, "quanta of the guest's vibrations, meV": [23, 33, 51], "relaxation volume, Å³": 4.6, "strain energy of the fixed cell, eV": 0.01, "atoms around the guest (x y z from it, Å)": "Si 1.35 -1.13 0.15; Si 0.02 -0.35 -2.16; Si 1.31 1.81 0.02; Si 0.02 0.98 2.27; Si -1.09 -2.43 0.11; V 0.09 -1.73 2.28; Si -2.09 -0.35 2.15; Si -2.10 0.92 -1.98; V 0.09 2.29 -2.08; Si -1.03 2.93 0.08; Si 2.26 0.90 -2.01; Si 2.28 -0.32 2.19; Si -3.27 -0.99 0.07; V -2.18 -1.68 -2.05; V 3.47 0.31 0.09; V 2.32 -1.66 -2.01"}}}, "run_times": ["a perfect crystal, relaxed in r²SCAN in VASP, 4 runs (1 to 9 atoms): 64 to 695 s each on 32 vCPUs (AMD EPYC, Intel Xeon).", "a perfect crystal, relaxed in PBEsol in VASP, 3 runs (1 to 9 atoms): 35 to 189 s each on 32 vCPUs (AMD EPYC, Intel Xeon).", "a perfect crystal, relaxed in RPBE in VASP, 3 runs (1 to 9 atoms): 33 to 356 s each on 32 vCPUs (AMD EPYC, Intel Xeon).", "a perfect crystal, relaxed in r²SCAN+rVV10 in VASP, 3 runs (1 to 9 atoms): 77 to 387 s each on 32 vCPUs (AMD EPYC).", "a reference gas, relaxed in r²SCAN in VASP, with its vibrations, 3 runs (2 atoms): 197 to 355 s each on 16 vCPUs (AMD EPYC, Intel Xeon).", "a reference gas, relaxed in PBEsol in VASP, with its vibrations, 3 runs (2 atoms): 142 to 195 s each on 16 vCPUs (AMD EPYC, Intel Xeon).", "a reference gas, relaxed in RPBE in VASP, with its vibrations, 3 runs (2 atoms): 90 to 153 s each on 16 vCPUs (AMD EPYC).", "a reference gas, relaxed in r²SCAN+rVV10 in VASP, with its vibrations, 3 runs (2 atoms): 550 to 829 s each on 16 vCPUs (AMD EPYC).", "single points in r²SCAN and r²SCAN+rVV10 in VASP, with Bader charges by critic2, and r²SCAN's levels on the fine mesh, 11 runs (161 to 163 atoms): 5,026 to 19,674 s each on 32 vCPUs (AMD EPYC, Intel Xeon).", "a PBEsol single point in VASP, on the coarse mesh, 11 runs (161 to 163 atoms): 1,107 to 1,907 s each on 16 vCPUs (AMD EPYC, Intel Xeon).", "a RPBE single point in VASP, on the coarse mesh, 11 runs (161 to 163 atoms): 1,265 to 2,955 s each on 16 vCPUs (AMD EPYC, Intel Xeon).", "a search for forms and paths with the learned potential PET-MAD-S 1.6, which only proposes structures (163 atoms): 1,391 s on 8 vCPUs (Intel Xeon).", "a search for forms and paths with the learned potential PET-OMAD-S 1.0, which only proposes structures (163 atoms): 1,407 s on 8 vCPUs (AMD EPYC).", "the choice of the next runs, with any further paths from the learned potential PET-MAD-S 1.6, 7 runs: 1 to 72 s each on 4 vCPUs (AMD EPYC, Intel Xeon).", "a r²SCAN single point in VASP, to screen a proposed structure, 42 runs (161 to 163 atoms): 926 to 3,094 s each on 16 vCPUs (AMD EPYC, Intel Xeon).", "a r²SCAN relaxation in VASP, with the guest's force constants, 8 runs (162 to 163 atoms): 3,162 to 6,543 s each on 32 vCPUs (AMD EPYC, Intel Xeon).", "a r²SCAN search for a saddle in VASP, with the guest's force constants and a descent to its ends, 6 runs (163 atoms): 6,290 to 12,576 s each on 32 vCPUs (AMD EPYC, Intel Xeon).", "a r²SCAN search for a saddle in VASP, from an elastic band, with the guest's force constants and a descent to its ends, 2 runs (163 atoms): 17,036 to 32,384 s each on 32 vCPUs (AMD EPYC, Intel Xeon).", "PBEsol single points in VASP, with and without spin, 4 runs (162 to 163 atoms): 3,198 to 4,181 s each on 16 vCPUs (AMD EPYC, Intel Xeon).", "a search for single sites' forms with the learned potential PET-MAD-S 1.6, which only proposes structures, 2 runs (161 atoms): 650 to 816 s each on 4 vCPUs (AMD EPYC).", "a search for single sites' forms with the learned potential PET-OMat-S 1.0, which only proposes structures, 2 runs (161 atoms): 433 to 639 s each on 4 vCPUs (AMD EPYC).", "a r²SCAN relaxation in VASP, 2 runs (161 atoms): 1,402 to 1,714 s each on 32 vCPUs (AMD EPYC, Intel Xeon).", "a search for the guest's forms at a vacancy with the learned potential PET-MAD-S 1.6, which only proposes structures, 4 runs (162 atoms): 350 to 914 s each on 8 vCPUs (AMD EPYC).", "a search for the guest's forms at a vacancy with the learned potential PET-OMAD-S 1.0, which only proposes structures, 2 runs (162 atoms): 197 to 343 s each on 8 vCPUs (AMD EPYC)."]}